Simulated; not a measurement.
{"formula": "Hf3ZrIr12", "space_group": "P4/mmm", "property": "plasma frequency and Fermi velocity", "method": {"name": "r²SCAN", "program": "The DFT code and BoltzTraP2 26.3.1", "known_error": "In our tests on 28 metals, its plasma frequencies missed the measured ones by 13% in the median and were mostly too high, most of all in the magnets Fe and FeSn, at 1.7 and 2.6 times the measured."}, "notes": ["BoltzTraP2 interpolated the bands from 10008 irreducible k-points. The sums over the Fermi surface are at 300 K, without spin–orbit coupling. The plasma frequency is Drude's, unscreened. All electrons are taken to have one mean free path λ, which isn't calculated. Correlations that make electrons heavier are left out."], "values": {"plasma_frequency_eV": 5.77, "rms_fermi_velocity_1e5_m_per_s": 5.49, "resistivity_times_mean_free_path_1e-16_ohm_m2": 8.89, "lowest_plasma_frequency_eV": 5.55, "highest_plasma_frequency_eV": 5.88, "resistivity_times_mean_free_path_along_best_axis_1e-16_ohm_m2": 8.55, "resistivity_times_mean_free_path_along_worst_axis_1e-16_ohm_m2": 9.66}, "structure": {"cell": {"a": 3.946, "c": 15.78}, "sites": [["Hf", "1a", 0, 0, 0], ["Hf", "2g", 0, 0, 0.2495], ["Zr", "1b", 0, 0, 0.5], ["Ir", "1c", 0.5, 0.5, 0], ["Ir", "1d", 0.5, 0.5, 0.5], ["Ir", "2h", 0.5, 0.5, 0.2497], ["Ir", "4i", 0, 0.5, 0.1248], ["Ir", "4i", 0, 0.5, 0.3742]], "relaxed_in": "r²SCAN", "starting_structure": "a guess, made by putting other elements into another crystal's structure, and relaxing or resizing it with learned potentials"}, "ground_state": {"method": "r²SCAN", "program": "dft", "energy_above_hull_meV_per_atom": 0, "magnetic_order": "none"}, "notes_on_the_results": {"notes": ["The plasma frequency is 5.88 eV in the ab plane and 5.55 along c, with a root mean square of 5.77. On their own k-mesh, these sums have 0.65 states per eV and atom at the Fermi level.", "The resistivity times λ is 8.55 × 10⁻¹⁶ Ω m² in the ab plane and 9.66 along c, with a harmonic mean of 8.89."]}, "run_times": {"this_property": ["r²SCAN single point with band energies, 33 runs (16 atoms, 196 k-points): from 10 s (bands at 44 k-points) to 97 s (bands at 625 k-points) on 16 vCPUs, summing to 22 min.", "BoltzTraP2, band interpolation and Boltzmann transport, 5 runs (16 atoms, 19 bands): from 7 s (44 irreducible k-points) to 23 s (1,356 irreducible k-points) on 4 vCPUs (AMD EPYC), summing to 64 s.", "BoltzTraP2, band interpolation and Boltzmann transport, 2 runs (16 atoms, 19 bands): 92 s (3,750 irreducible k-points) and 9.1 min (10,008 irreducible k-points) on 32 vCPUs (AMD EPYC).", "Together these used 12 vCPU-hours."]}}